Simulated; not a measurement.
{"series": "Selective deposition: Mo(cht)(CO)₃ [tricarbonyl(cycloheptatriene)molybdenum] on a layer of each inhibitor on amorphous Al₂O₃ with 7.2 OH per nm²", "what_changes": "the inhibitor", "about": "These values are gathered from the members' own records, and the series may have further members that aren't given here. A pair of members is compared in the methods that have both. The methods disagree on it if two put it in opposite orders, each by more than any stated margin, and it's otherwise too close to tell if one is within that margin. Signs are counted likewise. A percentage is null where the mean size is within the margin. Agreement between methods doesn't show that they're right.", "quantities": [{"quantity": "the whole precursor's adsorption energy on the full layer, in eV", "methods_and_checks": ["Plane-wave PAW DFT on slabs in the DFT code. Learned potentials proposed the structures, r²SCAN+rVV10 converged them, and any other method is a single point on those. Energies have no zero-point terms. Each member has the fastest of its searched reactions, by transition-state theory at 250 °C and 10 Pa, so the sort can change along the series. A product can fall back until its by-product leaves, or until a further step uses it up, which is assumed to take a second. An H atom that splits off an arriving molecule on a metal is assumed not to return. The layer is one packing in a small periodic cell, on an ideal slab, and a missing molecule repeats in every cell. A real layer has a range of gaps, and boundaries and dirt, and can spread aside to make room. A co-reactant can also change it, as by hydrolysing a silane's remaining ligands. So these numbers don't say whether a real film grows. No barrier in a layer has been checked against a measurement. Forty cases on layers were searched again, from another seed and with twice the effort. In r²SCAN+rVV10, 76 bound states moved by 0.06 eV on average (5% of the binding), and three were lower by 0.2 to 0.9 eV. 126 reactions' tops moved by 0.15 eV (13% of their mean distance from the gas's level): 12 were lower by 0.2 to 1.3 eV, and 14 higher by 0.2 to 1.0. So the fastest rate at 250 °C moved over a hundredfold on 17 of 75 faces. Both searches share their potentials and their rules for sites, and can miss the same path. These are calculated steps on ideal slabs, and no forecast of whether or where a film grows, even where the methods agree. A rule that we built on such steps called 22 of 50 published cases of selective deposition rightly (44%), where always saying “no selectivity” gets 25."], "members": [{"member": "AcOH [acetic acid]", "r²SCAN+rVV10": -0.74, "rev-vdW-DF2": -0.59, "optB88-vdW": -0.88, "HSE06-D3(BJ)": -0.72, "ωB97M-V": -0.8}, {"member": "BuPO₃H₂ [butylphosphonic acid]", "r²SCAN+rVV10": -0.77, "rev-vdW-DF2": -0.65, "optB88-vdW": -0.96, "HSE06-D3(BJ)": -0.72}, {"member": "EtOH [ethanol]", "r²SCAN+rVV10": -0.68, "rev-vdW-DF2": -0.56, "optB88-vdW": -0.86, "HSE06-D3(BJ)": -0.66, "ωB97M-V": -0.77}, {"member": "SiMe₂(NMe₂)₂ [bis(dimethylamino)dimethylsilane]", "r²SCAN+rVV10": -0.68, "rev-vdW-DF2": -0.6, "optB88-vdW": -0.86, "HSE06-D3(BJ)": -0.72, "ωB97M-V": -0.74}, {"member": "SiMe₃(NMe₂) [(dimethylamino)trimethylsilane]", "r²SCAN+rVV10": -0.83, "rev-vdW-DF2": -0.71, "optB88-vdW": -1.02, "HSE06-D3(BJ)": -0.87, "ωB97M-V": -0.89}]}, {"quantity": "the energy of the fastest reaction's top on the full layer, from the reactants, in eV", "methods_and_checks": ["Plane-wave PAW DFT on slabs in the DFT code. Learned potentials proposed the structures, r²SCAN+rVV10 converged them, and any other method is a single point on those. Energies have no zero-point terms. Each member has the fastest of its searched reactions, by transition-state theory at 250 °C and 10 Pa, so the sort can change along the series. A product can fall back until its by-product leaves, or until a further step uses it up, which is assumed to take a second. An H atom that splits off an arriving molecule on a metal is assumed not to return. The layer is one packing in a small periodic cell, on an ideal slab, and a missing molecule repeats in every cell. A real layer has a range of gaps, and boundaries and dirt, and can spread aside to make room. A co-reactant can also change it, as by hydrolysing a silane's remaining ligands. So these numbers don't say whether a real film grows. No barrier in a layer has been checked against a measurement. Forty cases on layers were searched again, from another seed and with twice the effort. In r²SCAN+rVV10, 76 bound states moved by 0.06 eV on average (5% of the binding), and three were lower by 0.2 to 0.9 eV. 126 reactions' tops moved by 0.15 eV (13% of their mean distance from the gas's level): 12 were lower by 0.2 to 1.3 eV, and 14 higher by 0.2 to 1.0. So the fastest rate at 250 °C moved over a hundredfold on 17 of 75 faces. Both searches share their potentials and their rules for sites, and can miss the same path. These are calculated steps on ideal slabs, and no forecast of whether or where a film grows, even where the methods agree. A rule that we built on such steps called 22 of 50 published cases of selective deposition rightly (44%), where always saying “no selectivity” gets 25."], "members": [{"member": "AcOH [acetic acid]", "note": "[C₂H₃O₂]* + Mo(cht)(CO)₃ → [C₂H₃O₂]Mo(cht)(CO)₂* + CO, where the inhibitor's group is in square brackets.", "r²SCAN+rVV10": 0.99, "rev-vdW-DF2": 1.07, "optB88-vdW": 0.81, "HSE06-D3(BJ)": 1.04, "ωB97M-V": 0.95}, {"member": "BuPO₃H₂ [butylphosphonic acid]", "note": "[C₄H₁₀O₃P]* + Mo(cht)(CO)₃ → [C₄H₁₀O₃P]Mo(cht)(CO)₂* + CO, where the inhibitor's group is in square brackets. Its top is a constrained structure, and no saddle. Somewhere on its path other bonds changed too, or an inhibitor was pushed up.", "r²SCAN+rVV10": 2.13, "rev-vdW-DF2": 2.31, "optB88-vdW": 1.85, "HSE06-D3(BJ)": 2.26}, {"member": "EtOH [ethanol]", "note": "[C₂H₅O]* + Mo(cht)(CO)₃ → [C₂H₅O]Mo(cht)(CO)₂* + CO, where the inhibitor's group is in square brackets.", "r²SCAN+rVV10": 1.77, "rev-vdW-DF2": 2.07, "optB88-vdW": 1.62, "HSE06-D3(BJ)": 1.89, "ωB97M-V": 1.51}, {"member": "SiMe₂(NMe₂)₂ [bis(dimethylamino)dimethylsilane]", "note": "[C₄H₁₂NSi]* + Mo(cht)(CO)₃ → [C₄H₁₂NSi]Mo(cht)(CO)₂* + CO, where the inhibitor's group is in square brackets.", "r²SCAN+rVV10": 1.13, "rev-vdW-DF2": 1.28, "optB88-vdW": 0.95, "HSE06-D3(BJ)": 1.1, "ωB97M-V": 0.83}, {"member": "SiMe₃(NMe₂) [(dimethylamino)trimethylsilane]", "note": "Mo(cht)(CO)₃ → Mo(cht)(CO)₂* + CO.", "r²SCAN+rVV10": 1.54, "rev-vdW-DF2": 1.82, "optB88-vdW": 1.32, "HSE06-D3(BJ)": 1.4, "ωB97M-V": 1.24}]}, {"quantity": "the whole precursor's adsorption energy on the layer with one molecule missing, in eV", "methods_and_checks": ["Plane-wave PAW DFT on slabs in the DFT code. Learned potentials proposed the structures, r²SCAN+rVV10 converged them, and any other method is a single point on those. Energies have no zero-point terms. Each member has the fastest of its searched reactions, by transition-state theory at 250 °C and 10 Pa, so the sort can change along the series. A product can fall back until its by-product leaves, or until a further step uses it up, which is assumed to take a second. An H atom that splits off an arriving molecule on a metal is assumed not to return. The layer is one packing in a small periodic cell, on an ideal slab, and a missing molecule repeats in every cell. A real layer has a range of gaps, and boundaries and dirt, and can spread aside to make room. A co-reactant can also change it, as by hydrolysing a silane's remaining ligands. So these numbers don't say whether a real film grows. No barrier in a layer has been checked against a measurement. Forty cases on layers were searched again, from another seed and with twice the effort. In r²SCAN+rVV10, 76 bound states moved by 0.06 eV on average (5% of the binding), and three were lower by 0.2 to 0.9 eV. 126 reactions' tops moved by 0.15 eV (13% of their mean distance from the gas's level): 12 were lower by 0.2 to 1.3 eV, and 14 higher by 0.2 to 1.0. So the fastest rate at 250 °C moved over a hundredfold on 17 of 75 faces. Both searches share their potentials and their rules for sites, and can miss the same path. These are calculated steps on ideal slabs, and no forecast of whether or where a film grows, even where the methods agree. A rule that we built on such steps called 22 of 50 published cases of selective deposition rightly (44%), where always saying “no selectivity” gets 25."], "members": [{"member": "AcOH [acetic acid]", "r²SCAN+rVV10": -0.87, "rev-vdW-DF2": -0.73, "optB88-vdW": -1.06, "HSE06-D3(BJ)": -0.92, "ωB97M-V": -0.97}, {"member": "BuPO₃H₂ [butylphosphonic acid]", "r²SCAN+rVV10": -0.76, "rev-vdW-DF2": -0.68, "optB88-vdW": -1.0, "HSE06-D3(BJ)": -0.75, "ωB97M-V": -0.87}, {"member": "EtOH [ethanol]", "r²SCAN+rVV10": -0.96, "rev-vdW-DF2": -0.84, "optB88-vdW": -1.17, "HSE06-D3(BJ)": -0.95, "ωB97M-V": -1.02}, {"member": "SiMe₂(NMe₂)₂ [bis(dimethylamino)dimethylsilane]", "r²SCAN+rVV10": -1.14, "rev-vdW-DF2": -0.87, "optB88-vdW": -1.28, "HSE06-D3(BJ)": -1.12, "ωB97M-V": -1.1}, {"member": "SiMe₃(NMe₂) [(dimethylamino)trimethylsilane]", "r²SCAN+rVV10": -1.02, "rev-vdW-DF2": -0.83, "optB88-vdW": -1.19, "HSE06-D3(BJ)": -1.03, "ωB97M-V": -1.1}]}, {"quantity": "the energy of the fastest reaction's top on the layer with one molecule missing, from the reactants, in eV", "methods_and_checks": ["Plane-wave PAW DFT on slabs in the DFT code. Learned potentials proposed the structures, r²SCAN+rVV10 converged them, and any other method is a single point on those. Energies have no zero-point terms. Each member has the fastest of its searched reactions, by transition-state theory at 250 °C and 10 Pa, so the sort can change along the series. A product can fall back until its by-product leaves, or until a further step uses it up, which is assumed to take a second. An H atom that splits off an arriving molecule on a metal is assumed not to return. The layer is one packing in a small periodic cell, on an ideal slab, and a missing molecule repeats in every cell. A real layer has a range of gaps, and boundaries and dirt, and can spread aside to make room. A co-reactant can also change it, as by hydrolysing a silane's remaining ligands. So these numbers don't say whether a real film grows. No barrier in a layer has been checked against a measurement. Forty cases on layers were searched again, from another seed and with twice the effort. In r²SCAN+rVV10, 76 bound states moved by 0.06 eV on average (5% of the binding), and three were lower by 0.2 to 0.9 eV. 126 reactions' tops moved by 0.15 eV (13% of their mean distance from the gas's level): 12 were lower by 0.2 to 1.3 eV, and 14 higher by 0.2 to 1.0. So the fastest rate at 250 °C moved over a hundredfold on 17 of 75 faces. Both searches share their potentials and their rules for sites, and can miss the same path. These are calculated steps on ideal slabs, and no forecast of whether or where a film grows, even where the methods agree. A rule that we built on such steps called 22 of 50 published cases of selective deposition rightly (44%), where always saying “no selectivity” gets 25."], "members": [{"member": "AcOH [acetic acid]", "note": "[C₂H₃O₂]* + Mo(cht)(CO)₃ → [C₂H₃O₂]Mo(cht)(CO)₂* + CO, where the inhibitor's group is in square brackets. Its top is a constrained structure, and no saddle.", "r²SCAN+rVV10": 0.89, "rev-vdW-DF2": 1.03, "optB88-vdW": 0.73, "HSE06-D3(BJ)": 0.91, "ωB97M-V": 0.78}, {"member": "BuPO₃H₂ [butylphosphonic acid]", "note": "[C₄H₁₀O₃P]* + Mo(cht)(CO)₃ → [C₄H₁₀O₃P]Mo(cht)(CO)₂* + CO, where the inhibitor's group is in square brackets. Somewhere on its path other bonds changed too, or an inhibitor was pushed up.", "r²SCAN+rVV10": 1.43, "rev-vdW-DF2": 1.66, "optB88-vdW": 1.28, "HSE06-D3(BJ)": 1.52, "ωB97M-V": 1.24}, {"member": "EtOH [ethanol]", "note": "[C₂H₅O]* + Mo(cht)(CO)₃ → [C₂H₅O]Mo(cht)(CO)₂* + CO, where the inhibitor's group is in square brackets. Its top is a constrained structure, and no saddle.", "rev-vdW-DF2": 0.69, "optB88-vdW": 0.25, "HSE06-D3(BJ)": 0.39, "ωB97M-V": 0.12}, {"member": "SiMe₂(NMe₂)₂ [bis(dimethylamino)dimethylsilane]", "note": "Mo(cht)(CO)₃ → Mo(cht)(CO)₂* + CO. Somewhere on its path other bonds changed too, or an inhibitor was pushed up.", "r²SCAN+rVV10": 0.35, "rev-vdW-DF2": 0.55, "optB88-vdW": 0.19, "HSE06-D3(BJ)": 0.42, "ωB97M-V": 0.37}, {"member": "SiMe₃(NMe₂) [(dimethylamino)trimethylsilane]", "note": "Mo(cht)(CO)₃ → Mo(cht)(CO)₂* + CO.", "r²SCAN+rVV10": 0.56, "rev-vdW-DF2": 0.87, "optB88-vdW": 0.38, "HSE06-D3(BJ)": 0.68, "ωB97M-V": 0.4}]}]}